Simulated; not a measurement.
{"material": "Pm-3m LaMg(100) on P-3m1 ThCu₂P₂(0001)", "family": "metals on semiconductors and insulators", "design": {"substrate": "ThCu2P2", "film": "LaMg", "fit": 1}, "method": "One abrupt interface between two stoichiometric slabs in vacuum, at 0 K, with the film strained to the substrate. Indices are on the axes of each space group's standard setting. Each crystal was relaxed beforehand in r²SCAN+rVV10 in VASP. The learned potential PET-MAD ranked its faces and endings, and with D3 chose the arrangement, and but for magnetic metals and some other magnets set the film's thinning and inner displacements and each slab's far face, which DFT holds as they are. r²SCAN+rVV10 in our DFT code (PAW, 480 eV, dipole correction) relaxed up to 6 Å on each side of the interface, and the same atoms of each slab alone, for up to three pairs of endings. The values are those of the pair with the highest work of separation less the cost of its two cuts, which is the potential's less what the bare slabs gain in DFT. Band edges are those of the unstrained bulk crystals in HSE06, plus any spin–orbit shift from r²SCAN in VASP, lined up by the atoms' potentials in each slab's middle, and followed to the interface along any field there.", "check_against_measurements": {"summary": "The barriers were compared with published measurements on 249 pairs, whatever face was measured and with a pair's two barriers related by its measured gap, and were 0.45 eV off for electrons and 0.53 for holes (root mean square), with the largest misses on wide gaps. Their differences between two substrates under one metal beat predicting none, though for electrons only narrowly without the gaps of over 5 eV, but those between two metals on one substrate didn't: they were 0.44 eV off against 0.38, though 70% of those measured at 0.2 eV or more had the right sign. The works were compared with those of 62 pairs, mostly from liquid drops on ceramics or glass and then raised by 28% (the median by which the solid metals' calculated surface energies exceed their liquids' measured surface tensions), and were 0.76 J/m² too high on average, most of all on nitrides, SiC and diamond, and their differences were worse than predicting none (1.04 against 0.54 J/m²). The dipole is unchecked. Where two metals' barriers were calculated to differ by 0.65 eV or more, the measured difference was typically a third of that, so a ranking of metals is the calculation's, and may not hold in real contacts. The 25 electron barriers that were calculated at 0.6 eV or less, with 1.5 eV or more for holes, were 0.5 eV too low on average. About a fifth of the library was added after this comparison: most of its magnets, ordered alloys and semimetals, every crystal of over 24 atoms, and those with Pr, Nd or a noble gas. Eleven electron barriers with those metals, seven of them Cr's, were then 0.77 eV off, or 0.43 without Cr on BN, which was 2.2 eV too low. Three more were stopped unfinished.", "properties": {"electron barrier": {"bar": "missed, with an error in a change of substrate of 0.63 eV, against a bar of 0.40 and 1.31 for predicting no change", "least_change_taken_as_resolved": "0.65 eV"}, "hole barrier": {"bar": "missed, with an error in a change of substrate of 0.80 eV, against a bar of 0.40 and 1.71 for predicting no change", "least_change_taken_as_resolved": "0.8 eV"}}, "failed": {"a barrier's change between two metals on one substrate": "an error of 0.44 eV, against a bar of 0.40 and 0.38 for predicting no change", "work of separation": "an error in a change of 1.04 J/m², against a bar of 0.45 and 0.54 for predicting no change"}}, "known_limit": "Against measurements of liquid metals on crystals with a gap, this method's works of separation did worse than predicting no change. They are those of ideal, clean faces, and can be many times the measured ones, above all on diamond, SiC and nitrides.", "warnings": ["Nothing tests how far the two crystals would react in time, or whether this interface could be grown. Other faces, endings or oxygen contents can give very different values."], "caution": "Some of these results are doubtful; see the notes after them.", "substrate": {"formula": "ThCu2P2", "space_group": "P-3m1", "lattice_lengths_A": [3.998, 3.998, 6.475], "face": "(0001)", "cells_in_the_ending": 1, "outer_planes_before_relaxing": "Cu, P at 0.6 Å, Th at 2.4 Å", "on_the_relaxed_bare_face": "each element's outermost atom lies at a depth of 0.0 Å for Cu, 0.3 Å for P and 2.1 Å for Th", "hse06_gap_eV": 0.35, "r2scan_rvv10_gap_without_spin_orbit_coupling_eV": 0.2, "spin_orbit_coupling_included": true, "bare_ionisation_energy_eV": 4.85, "bare_electron_affinity_eV": 4.5}, "film": {"formula": "LaMg", "space_group": "Pm-3m", "lattice_lengths_A": [3.963, 3.963, 3.963], "face": "(100)", "cells_in_the_ending": 1, "outer_planes_before_relaxing": "La, Mg at 2.0 Å", "on_the_relaxed_bare_face": "each element's outermost atom lies at a depth of 0.0 Å for La and 1.8 Å for Mg", "note": "The lattice lengths are the unstrained crystal's, and the bare levels the strained film's.", "bare_work_function_eV": 2.54}, "fit": "5 cells of LaMg(100) on 6 of ThCu₂P₂(0001), with [010] along [11-20], in 83.0 Å² and 150 atoms; the film is strained by +4.8% and +0.9% in the plane and −4.9% along its normal", "values": {"electron_barrier_eV": -0.05, "hole_barrier_eV": 0.4, "work_of_separation_J_per_m2": 2.08, "shortest_distance_across_A": 2.98, "interface_dipole_eV": -1.91}, "standard_errors": {}, "definitions": {"electron_barrier_eV": "The substrate's conduction edge less the Fermi level.", "hole_barrier_eV": "The Fermi level less the substrate's valence edge.", "work_of_separation_J_per_m2": "The energy to part the interface into two relaxed slabs, with the film still strained.", "shortest_distance_across_A": "The shortest distance between an atom of the substrate and one of the film.", "interface_dipole_eV": "How far joining raises the film's levels against the substrate's, from where a common vacuum level puts them."}, "search": ["the learned potential PET-MAD, with D3's dispersion, relaxed 32 placings of 2 pairs of endings, and has a work of separation of 2.34 J/m² for this one", "ThCu₂P₂ ends, before relaxing and in one cell of its face, in Cu, P at 0.6 Å, Th at 2.4 Å", "LaMg ends, before relaxing and in one cell of its face, in La, Mg at 2.0 Å"], "other_endings": ["in the same DFT with LaMg ending in Mg, La at 2.0 Å, which ranks 0.37 J/m² behind: electron barrier −0.16 eV, hole barrier 0.51 eV, dipole −0.78 eV and work of separation 1.71 J/m², with a bare work function of 3.56 eV for LaMg and Mg–Cu nearest across (its joined cell's furthest atom, of La, moved 1.37 Å; less sure, for charge in r²SCAN's own bands, a negative barrier, a rearranged joined cell and a slab that may have changed form)"], "bonding": "shortest distance across 2.98 Å (La–Cu, the film's atom first); contacts within 1.17 times their covalent radii and 0.7 Å of both atoms' shortest: La–Cu 18.1 per nm² at 2.98–3.28 Å, La–P 18.1 per nm² at 3.05–3.35 Å", "structure": {"cell_A": [[3.998, 0.0, 0.0], [0.0, 20.773, 0.0], [0.0, 0.0, 50.4]], "symbols": "Cu P Th P Cu Cu P Th P Cu Cu P Th P Cu Cu P Th P Cu Cu P Th P Cu Cu P Th P Cu Cu P Th P Cu Cu P Th P Cu Cu P Th P Cu Cu P Th P Cu Cu P Th P Cu Cu P Th P Cu Cu P Th P Cu Cu P Th P Cu Cu P Th P Cu Cu P Th P Cu Cu P Th P Cu Cu P Th P Cu Cu P Th P Cu Cu P Th P Cu Cu P Th P Cu Cu P Th P Cu Cu P Th P Cu Cu P Th P Cu Mg La Mg La Mg La Mg La Mg La Mg La Mg La Mg La Mg La Mg La Mg La Mg La Mg La Mg La Mg La", "substrate_atoms": 120, "positions_from_the_learned_potential_A": [[2.0, 1.15, 7.6], [3.99, 2.31, 7.82], [3.99, 20.77, 9.61], [2.0, 1.15, 11.33], [0.0, 2.31, 11.97], [2.0, 1.15, 13.73], [0.0, 2.31, 14.35], [0.0, 0.0, 16.09], [2.0, 1.15, 17.83], [0.0, 2.31, 18.45], [2.0, 1.15, 20.21], [0.0, 2.31, 20.82], [0.0, 0.0, 22.57], [2.0, 1.15, 24.31], [0.0, 2.31, 24.92], [2.0, 1.52, 26.72], [0.0, 2.62, 27.33], [4.0, 0.3, 29.06], [2.0, 1.38, 31.22], [0.01, 2.57, 31.21], [3.99, 4.61, 7.6], [1.99, 5.77, 7.82], [1.99, 3.46, 9.61], [4.0, 4.62, 11.33], [2.0, 5.77, 11.97], [0.0, 4.62, 13.73], [2.0, 5.77, 14.35], [2.0, 3.46, 16.09], [0.0, 4.62, 17.83], [2.0, 5.77, 18.45], [0.0, 4.62, 20.21], [2.0, 5.77, 20.82], [2.0, 3.46, 22.57], [0.0, 4.62, 24.31], [2.0, 5.77, 24.92], [0.0, 4.93, 26.73], [2.0, 6.05, 27.33], [2.0, 3.74, 29.1], [0.0, 4.91, 31.21], [1.99, 6.09, 31.18], [2.0, 8.08, 7.6], [3.99, 9.23, 7.82], [3.99, 6.92, 9.61], [2.0, 8.08, 11.33], [0.0, 9.23, 11.97], [2.0, 8.08, 13.73], [0.0, 9.23, 14.35], [0.0, 6.92, 16.09], [2.0, 8.08, 17.83], [0.0, 9.23, 18.45], [2.0, 8.08, 20.21], [0.0, 9.23, 20.82], [0.0, 6.92, 22.57], [2.0, 8.08, 24.31], [0.0, 9.23, 24.92], [2.01, 8.37, 26.72], [0.01, 9.51, 27.31], [4.0, 7.2, 29.06], [1.99, 8.43, 31.16], [0.0, 9.61, 31.14], [3.99, 11.54, 7.6], [1.99, 12.69, 7.82], [1.99, 10.39, 9.61], [4.0, 11.54, 11.33], [2.0, 12.69, 11.97], [0.0, 11.54, 13.73], [2.0, 12.69, 14.35], [2.0, 10.39, 16.09], [0.0, 11.54, 17.83], [2.0, 12.69, 18.45], [0.0, 11.54, 20.21], [2.0, 12.69, 20.82], [2.0, 10.39, 22.57], [0.0, 11.54, 24.31], [2.0, 12.69, 24.92], [0.01, 11.83, 26.7], [2.01, 12.98, 27.28], [2.01, 10.66, 29.02], [0.02, 11.91, 31.04], [2.01, 13.08, 31.04], [2.0, 15.0, 7.6], [3.99, 16.16, 7.82], [3.99, 13.85, 9.61], [2.0, 15.0, 11.33], [0.0, 16.16, 11.97], [2.0, 15.0, 13.73], [0.0, 16.16, 14.35], [0.0, 13.85, 16.09], [2.0, 15.0, 17.83], [0.0, 16.16, 18.45], [2.0, 15.0, 20.21], [0.0, 16.16, 20.82], [0.0, 13.85, 22.57], [2.0, 15.0, 24.31], [0.0, 16.16, 24.92], [2.01, 15.34, 26.68], [0.01, 16.48, 27.28], [0.01, 14.13, 28.95], [2.02, 15.31, 30.82], [0.02, 16.37, 30.98], [3.99, 18.46, 7.6], [1.99, 19.62, 7.82], [1.99, 17.31, 9.61], [4.0, 18.47, 11.33], [2.0, 19.62, 11.97], [0.0, 18.47, 13.73], [2.0, 19.62, 14.35], [2.0, 17.31, 16.09], [0.0, 18.47, 17.83], [2.0, 19.62, 18.45], [0.0, 18.47, 20.21], [2.0, 19.62, 20.82], [2.0, 17.31, 22.57], [0.0, 18.47, 24.31], [2.0, 19.62, 24.92], [0.0, 18.84, 26.69], [2.0, 19.98, 27.29], [2.01, 17.65, 28.97], [4.0, 18.66, 31.13], [1.99, 19.81, 31.13], [0.19, 1.64, 42.8], [2.19, 3.72, 40.93], [0.19, 1.64, 39.04], [2.22, 3.72, 37.61], [0.24, 2.08, 35.69], [2.06, 3.75, 33.3], [0.19, 18.26, 42.8], [2.19, 20.34, 40.93], [0.19, 18.26, 39.04], [2.17, 20.39, 37.14], [0.15, 18.28, 35.58], [3.94, 0.07, 33.2], [0.19, 14.1, 42.8], [2.19, 16.18, 40.93], [0.19, 14.11, 39.04], [2.17, 15.99, 37.05], [0.15, 14.13, 34.7], [2.05, 17.18, 33.13], [0.19, 9.95, 42.8], [2.19, 12.03, 40.93], [0.19, 9.95, 39.04], [2.17, 12.22, 37.04], [0.15, 9.91, 35.57], [2.04, 11.01, 33.15], [0.19, 5.79, 42.8], [2.19, 7.87, 40.93], [0.19, 5.8, 39.04], [2.17, 7.82, 37.15], [0.24, 5.38, 35.71], [3.93, 7.38, 33.2]], "relaxed_positions_A": [[2.0, 1.15, 7.6], [3.99, 2.31, 7.82], [3.99, 20.77, 9.61], [2.0, 1.15, 11.33], [0.0, 2.31, 11.97], [2.0, 1.15, 13.73], [0.0, 2.31, 14.35], [0.0, 0.0, 16.09], [2.0, 1.15, 17.83], [0.0, 2.31, 18.45], [2.0, 1.15, 20.21], [0.0, 2.31, 20.82], [0.0, 0.0, 22.57], [2.0, 1.15, 24.31], [0.0, 2.31, 24.92], [2.01, 1.48, 26.7], [0.01, 2.59, 27.31], [4.01, 0.27, 29.03], [2.01, 1.38, 31.11], [0.01, 2.55, 31.29], [3.99, 4.61, 7.6], [1.99, 5.77, 7.82], [1.99, 3.46, 9.61], [4.0, 4.62, 11.33], [2.0, 5.77, 11.97], [0.0, 4.62, 13.73], [2.0, 5.77, 14.35], [2.0, 3.46, 16.09], [0.0, 4.62, 17.83], [2.0, 5.77, 18.45], [0.0, 4.62, 20.21], [2.0, 5.77, 20.82], [2.0, 3.46, 22.57], [0.0, 4.62, 24.31], [2.0, 5.77, 24.92], [0.01, 4.89, 26.71], [2.01, 6.02, 27.29], [2.01, 3.74, 29.08], [0.01, 4.9, 31.13], [2.0, 6.09, 31.22], [2.0, 8.08, 7.6], [3.99, 9.23, 7.82], [3.99, 6.92, 9.61], [2.0, 8.08, 11.33], [0.0, 9.23, 11.97], [2.0, 8.08, 13.73], [0.0, 9.23, 14.35], [0.0, 6.92, 16.09], [2.0, 8.08, 17.83], [0.0, 9.23, 18.45], [2.0, 8.08, 20.21], [0.0, 9.23, 20.82], [0.0, 6.92, 22.57], [2.0, 8.08, 24.31], [0.0, 9.23, 24.92], [2.01, 8.34, 26.69], [0.01, 9.48, 27.28], [4.01, 7.16, 29.04], [2.01, 8.42, 31.05], [0.02, 9.59, 31.27], [3.99, 11.54, 7.6], [1.99, 12.69, 7.82], [1.99, 10.39, 9.61], [4.0, 11.54, 11.33], [2.0, 12.69, 11.97], [0.0, 11.54, 13.73], [2.0, 12.69, 14.35], [2.0, 10.39, 16.09], [0.0, 11.54, 17.83], [2.0, 12.69, 18.45], [0.0, 11.54, 20.21], [2.0, 12.69, 20.82], [2.0, 10.39, 22.57], [0.0, 11.54, 24.31], [2.0, 12.69, 24.92], [0.01, 11.79, 26.67], [2.01, 12.95, 27.25], [2.01, 10.64, 28.98], [0.02, 11.86, 30.93], [2.02, 13.06, 30.99], [2.0, 15.0, 7.6], [3.99, 16.16, 7.82], [3.99, 13.85, 9.61], [2.0, 15.0, 11.33], [0.0, 16.16, 11.97], [2.0, 15.0, 13.73], [0.0, 16.16, 14.35], [0.0, 13.85, 16.09], [2.0, 15.0, 17.83], [0.0, 16.16, 18.45], [2.0, 15.0, 20.21], [0.0, 16.16, 20.82], [0.0, 13.85, 22.57], [2.0, 15.0, 24.31], [0.0, 16.16, 24.92], [2.01, 15.3, 26.66], [0.01, 16.47, 27.24], [0.02, 14.14, 28.92], [2.02, 15.31, 30.77], [0.02, 16.35, 31.07], [3.99, 18.46, 7.6], [1.99, 19.62, 7.82], [1.99, 17.31, 9.61], [4.0, 18.47, 11.33], [2.0, 19.62, 11.97], [0.0, 18.47, 13.73], [2.0, 19.62, 14.35], [2.0, 17.31, 16.09], [0.0, 18.47, 17.83], [2.0, 19.62, 18.45], [0.0, 18.47, 20.21], [2.0, 19.62, 20.82], [2.0, 17.31, 22.57], [0.0, 18.47, 24.31], [2.0, 19.62, 24.92], [0.01, 18.8, 26.68], [2.01, 19.95, 27.25], [2.01, 17.63, 28.96], [4.01, 18.66, 31.07], [2.0, 19.81, 31.15], [0.15, 1.63, 43.01], [2.14, 3.71, 41.14], [0.15, 1.64, 39.26], [2.17, 3.71, 37.65], [0.17, 2.04, 35.72], [2.05, 3.77, 33.33], [0.15, 18.25, 43.01], [2.14, 20.33, 41.14], [0.15, 18.25, 39.26], [2.13, 20.46, 37.3], [0.12, 18.36, 35.68], [3.96, 0.04, 33.23], [0.15, 14.09, 43.01], [2.14, 16.18, 41.14], [0.15, 14.1, 39.26], [2.14, 16.01, 37.2], [0.12, 14.18, 34.84], [2.05, 17.24, 33.18], [0.15, 9.94, 43.01], [2.14, 12.02, 41.14], [0.15, 9.95, 39.26], [2.14, 12.2, 37.15], [0.12, 9.83, 35.65], [2.04, 11.02, 33.16], [0.15, 5.78, 43.01], [2.14, 7.87, 41.14], [0.15, 5.79, 39.26], [2.13, 7.77, 37.3], [0.16, 5.41, 35.78], [3.97, 7.35, 33.23]], "largest_force_eV_per_A": 0.044}, "notes_on_the_results": {"warnings": ["A negative barrier's size isn't reliable, since the edges were corrected after the charge had settled, and the k-mesh misses the band's extremum. It means that there is little or no barrier, and that the other is about the gap.", "The joined cell has rearranged, moving an atom of La in LaMg by 1.9 Å, and another search could end elsewhere.", "In the joined cell, through much of the slab of LaMg, some distances between neighbours have changed by about 0.3 Å beyond any strain, so it may no longer have the structure that is named."]}, "run_times": ["structure search with the learned potential PET-MAD and D3 (150 atoms): 173 s on 16 vCPUs (Intel Xeon).", "r²SCAN+rVV10 potentials and edges of a bulk crystal in our DFT code (5 atoms): 8 s on 16 vCPUs (AMD EPYC).", "HSE06 band edges of a bulk crystal in our DFT code (5 atoms): 13 s on 16 vCPUs (Intel Xeon).", "r²SCAN+rVV10 relaxation of a slab in our DFT code, 3 runs (120 to 150 atoms): 424 to 1,271 s each on 16 vCPUs (Intel Xeon).", "r²SCAN+rVV10 single point of a slab in our DFT code, 2 runs (120 to 150 atoms): 348 to 605 s each on 16 vCPUs (Intel Xeon).", "r²SCAN+rVV10 relaxation of a slab in our DFT code, 2 runs (30 atoms): 208 to 320 s each on 16 vCPUs (Intel Xeon).", "r²SCAN+rVV10 single point of a slab in our DFT code, 2 runs (30 atoms): 108 to 157 s each on 16 vCPUs (Intel Xeon).", "r²SCAN+rVV10 single point of a slab in our DFT code (150 atoms): 1,696 s on 60 vCPUs (Intel Xeon)."]}